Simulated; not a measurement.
{"material": "Fm-3m CoO(100) on F-43m BN(110)", "family": "junctions of semiconductors and insulators", "design": {"substrate": "BN F-43m", "film": "CoO", "fit": 1}, "method": "One abrupt interface between two stoichiometric slabs in vacuum, at 0 K, with the film strained to the substrate. Indices are on the axes of each space group's standard setting. Each crystal was relaxed beforehand in r²SCAN+rVV10 in VASP. The learned potential PET-MAD ranked its faces and endings, and with D3 chose the arrangement, and but for magnetic metals and some other magnets set the film's thinning and inner displacements and each slab's far face, which DFT holds as they are. r²SCAN+rVV10 in our DFT code (PAW, 480 eV, dipole correction) relaxed up to 6 Å on each side of the interface, and the same atoms of each slab alone, for up to three pairs of endings. The values are those of the pair with the highest work of separation less the cost of its two cuts, which is the potential's less what the bare slabs gain in DFT. Band edges are those of the unstrained bulk crystals in HSE06, plus any spin–orbit shift from r²SCAN in VASP, lined up by the atoms' potentials in each slab's middle, and followed to the interface along any field there.", "check_against_measurements": {"summary": "The valence offsets were compared with published measurements on 103 pairs, whatever face was measured, and the conduction offsets on 40, many of them derived from measured gaps. They were 0.91 and 0.93 eV off (root mean square). Half of the valence offsets were within 0.38 eV, but 19 missed by over 1 eV, and the worst by 3.9 eV. Sorted afterwards, those with a face that is said to be made neutral by a partly filled plane, or with a warning of a field, did no better than predicting no change, and those with a gap of over 6 eV were about 1.2 eV off. The work and the dipole are unchecked. About a fifth of the library was added after this comparison: most of its magnets, ordered alloys and semimetals, every crystal of over 24 atoms, and those with Pr, Nd or a noble gas.", "properties": {"valence offset": {"bar": "missed, with a mean error in a change of 0.92 eV, against a bar of 0.35 and 1.76 for predicting no change", "least_change_taken_as_resolved": "0.95 eV"}, "conduction offset": {"bar": "missed, with a mean error in a change of 0.70 eV, against a bar of 0.35 and 1.42 for predicting no change", "least_change_taken_as_resolved": "0.95 eV"}}}, "known_limit": "Our DFT code often warns that a k-mesh, which is shifted off Γ, lacks the crystal's symmetry. For 107 bulk crystals with that warning, the HSE06 gaps were within 0.1 eV of VASP's. Its effect on the slabs is untested.", "warnings": ["HSE06 can miss a magnet's gap by over 1 eV. It makes those of iron(III)'s and chromium(III)'s oxides too wide, and those of manganese(II)'s compounds too narrow.", "Nothing tests how far the two crystals would react in time, or whether this interface could be grown. Other faces, endings or oxygen contents can give very different values."], "caution": "Some of these results are doubtful; see the notes after them.", "substrate": {"formula": "BN", "space_group": "F-43m", "lattice_lengths_A": [3.611, 3.611, 3.611], "face": "(110)", "cells_in_the_ending": 1, "outer_planes_before_relaxing": "BN, BN at 1.3 Å, BN at 2.6 Å", "on_the_relaxed_bare_face": "each element's outermost atom lies at a depth of 0.0 Å for N and 0.2 Å for B", "hse06_gap_eV": 5.79, "r2scan_rvv10_gap_without_spin_orbit_coupling_eV": 4.96, "spin_orbit_coupling_included": false, "bare_ionisation_energy_eV": 7.97, "bare_electron_affinity_eV": 2.18}, "film": {"formula": "CoO", "space_group": "Fm-3m", "lattice_lengths_A": [4.215, 4.215, 4.215], "face": "(100)", "cells_in_the_ending": 1, "outer_planes_before_relaxing": "Co₂O₂, Co₂O₂ at 2.1 Å", "on_the_relaxed_bare_face": "each element's outermost atom lies at a depth of 0.0 Å for O and 0.0 Å for Co", "space_group_note": "The group is that without the spins. The cell was relaxed in a magnetic order of lower symmetry.", "note": "The lattice lengths are the unstrained crystal's, and the bare levels the strained film's.", "hse06_gap_eV": 3.61, "r2scan_rvv10_gap_without_spin_orbit_coupling_eV": 0.82, "spin_orbit_coupling_included": false, "bare_ionisation_energy_eV": 5.32, "bare_electron_affinity_eV": 1.71}, "fit": "3 cells of CoO(100) on 6 of BN(110), with [01-1] along [1-1-1], in 55.3 Å² and 264 atoms; the film is strained by +5.0% and −1.1% in the plane and −0.9% along its normal", "values": {"valence_offset_eV": 1.78, "conduction_offset_eV": -0.4, "work_of_separation_J_per_m2": 1.06, "shortest_distance_across_A": 1.46, "interface_dipole_eV": -0.88, "alignment": "straddling (type I), with the lower conduction edge in CoO and the higher valence edge in CoO"}, "standard_errors": {}, "definitions": {"valence_offset_eV": "The film's valence edge less the substrate's.", "conduction_offset_eV": "The film's conduction edge less the substrate's.", "work_of_separation_J_per_m2": "The energy to part the interface into two relaxed slabs, with the film still strained.", "shortest_distance_across_A": "The shortest distance between an atom of the substrate and one of the film.", "interface_dipole_eV": "How far joining raises the film's levels against the substrate's, from where a common vacuum level puts them."}, "search": ["the learned potential PET-MAD, with D3's dispersion, relaxed 32 placings, and has a work of separation of 0.71 J/m² for this one", "BN ends, before relaxing and in one cell of its face, in BN, BN at 1.3 Å, BN at 2.6 Å", "CoO ends, before relaxing and in one cell of its face, in Co₂O₂, Co₂O₂ at 2.1 Å", "the potential has no spin, and was given Mg in place of Co"], "other_endings": [], "bonding": "shortest distance across 1.46 Å (O–B, the film's atom first); contacts within 1.17 times their covalent radii and 0.7 Å of both atoms' shortest: O–B 1.8 per nm² at 1.46 Å, Co–N 3.6 per nm² at 2.13–2.25 Å, Co–B 1.8 per nm² at 2.43 Å", "magnetism": ["bulk CoO is antiferromagnetic, with 2.6 µB on Co, which came lowest from 3 collinear starts in VASP's r²SCAN before it was relaxed; longer and non-collinear orders weren't tried, and the real crystal's may differ", "in our DFT code's spheres, which differ from VASP's, its magnetic atoms nearest the interface have 2.3 to 2.5 µB on Co, against 2.5 µB on Co at the bare face; inside the slab they have 2.5 µB on Co", "CoO's cells are counted as magnetic ones, and its slab's moments needn't cancel", "with spins started as in the bulk, the joined cell has 0.0 µB, and its parts 0.0"], "moments_of_the_structures_atoms_bohr_magnetons": [-0.0, 0.0, -0.0, -0.0, -0.0, 0.0, 0.0, -0.0, -0.0, 0.0, 0.0, -0.0, 0.0, 0.0, 0.0, -0.0, 0.0, 0.0, -0.0, 0.0, -0.0, 0.03, 0.0, -0.0, -0.0, 0.0, -0.0, -0.0, -0.0, -0.0, 0.0, -0.0, -0.0, -0.0, 0.0, -0.0, -0.0, 0.0, -0.0, -0.0, -0.0, -0.0, -0.0, -0.02, -0.0, -0.0, -0.0, -0.0, -0.0, -0.0, -0.0, -0.0, 0.0, -0.0, -0.0, 0.0, -0.0, 0.0, -0.0, -0.0, -0.0, -0.0, 0.0, 0.0, -0.0, 0.0, 0.0, 0.0, 0.0, -0.0, -0.0, -0.0, -0.0, -0.0, 0.0, -0.0, -0.0, -0.0, -0.0, -0.0, -0.0, -0.0, -0.0, -0.0, 0.0, 0.0, -0.0, -0.02, -0.0, -0.0, 0.0, -0.0, -0.0, 0.0, 0.0, -0.0, -0.0, 0.0, 0.0, -0.0, 0.0, 0.0, 0.0, -0.0, 0.0, 0.0, 0.0, -0.0, 0.0, 0.02, -0.0, 0.0, 0.0, -0.0, -0.0, 0.0, 0.0, 0.0, 0.0, 0.0, 0.0, 0.0, 0.0, 0.0, 0.0, 0.0, 0.0, 0.0, 0.0, -0.0, 0.01, 0.03, 2.49, 0.04, -2.49, -0.04, 2.5, -0.02, -2.5, 0.02, 2.48, 0.0, -2.48, -0.0, 2.49, -0.0, -2.49, 0.0, 2.5, 0.0, -2.5, -0.0, 2.5, -0.0, -2.5, -0.0, 2.5, -0.0, -2.5, -0.0, 2.49, 0.0, -2.49, 0.0, 2.47, 0.0, -2.51, -0.0, 2.48, 0.02, -2.45, 0.07, 2.38, -0.08, -2.49, 0.07, 2.49, 0.04, -2.49, -0.04, 2.5, -0.02, -2.5, 0.02, 2.48, 0.0, -2.48, -0.0, 2.49, -0.0, -2.49, 0.0, 2.5, 0.0, -2.5, -0.0, 2.5, -0.0, -2.5, -0.0, 2.5, -0.0, -2.5, 0.0, 2.5, 0.0, -2.48, 0.0, 2.45, -0.01, -2.51, 0.0, 2.41, -0.03, -2.47, -0.06, 2.4, -0.08, -2.37, 0.1, 2.49, 0.04, -2.49, -0.04, 2.5, -0.02, -2.5, 0.02, 2.48, 0.0, -2.48, -0.0, 2.49, -0.0, -2.49, 0.0, 2.5, 0.0, -2.5, -0.0, 2.5, -0.0, -2.5, -0.0, 2.5, -0.0, -2.5, -0.0, 2.5, -0.0, -2.49, -0.0, 2.47, -0.0, -2.48, -0.0, 2.46, 0.05, -2.48, 0.0, 2.4, -0.07, -2.29, -0.0], "structure": {"cell_A": [[5.106, 3.611, 0.0], [-5.106, 7.221, 0.0], [0.0, 0.0, 50.4]], "symbols": "B N B N B N B N B N B N B N B N B N B N B N B N B N B N B N B N B N B N B N B N B N B N B N B N B N B N B N B N B N B N B N B N B N B N B N B N B N B N B N B N B N B N B N B N B N B N B N B N B N B N B N B N B N B N B N B N B N B N B N B N B N B N B N B N B N B N Co O Co O Co O Co O Co O Co O Co O Co O Co O Co O Co O Co O Co O Co O Co O Co O Co O Co O Co O Co O Co O Co O Co O Co O Co O Co O Co O Co O Co O Co O Co O Co O Co O Co O Co O Co O Co O Co O Co O Co O Co O Co O Co O Co O Co O Co O Co O Co O Co O Co O Co O Co O Co O Co O Co O Co O Co O Co O Co O Co O Co O Co O Co O Co O Co O Co O", "substrate_atoms": 132, "positions_from_the_learned_potential_A": [[-2.55, 7.03, 7.43], [-1.28, 6.38, 7.21], [-1.28, 5.41, 8.43], [-2.55, 4.53, 8.45], [2.55, 7.22, 9.77], [-1.28, 6.32, 9.76], [-1.28, 5.42, 11.03], [-2.55, 4.51, 11.03], [-2.55, 7.22, 12.3], [-1.28, 6.32, 12.3], [-1.28, 5.42, 13.58], [-2.55, 4.51, 13.58], [-2.55, 3.61, 14.86], [-1.28, 6.32, 14.86], [-1.28, 5.42, 16.13], [-2.55, 4.51, 16.13], [-2.56, 3.62, 17.44], [-1.28, 6.31, 17.41], [-1.3, 5.39, 18.71], [-2.57, 4.52, 18.75], [2.53, 7.1, 20.18], [-1.31, 6.39, 19.95], [2.55, 3.42, 7.43], [3.83, 2.76, 7.21], [-1.28, 9.02, 8.43], [-2.55, 8.14, 8.45], [-2.55, 7.22, 9.77], [-1.28, 9.93, 9.76], [-1.28, 9.03, 11.03], [-2.55, 8.12, 11.03], [2.55, 3.61, 12.3], [-1.28, 9.93, 12.3], [-1.28, 9.03, 13.58], [-2.55, 8.12, 13.58], [-2.55, 7.22, 14.86], [3.83, 2.71, 14.86], [-1.28, 9.03, 16.13], [-2.55, 8.12, 16.13], [-2.55, 7.21, 17.37], [-1.27, 9.93, 17.41], [-1.26, 9.02, 18.7], [-2.55, 8.16, 18.68], [-2.56, 7.08, 19.68], [3.83, 2.79, 19.97], [-0.0, 3.42, 7.43], [1.28, 2.76, 7.21], [1.28, 1.8, 8.43], [-0.0, 0.92, 8.45], [0.0, 10.83, 9.77], [1.28, 2.71, 9.76], [1.28, 1.81, 11.03], [0.0, 0.9, 11.03], [-0.0, 3.61, 12.3], [1.28, 2.71, 12.3], [1.28, 1.81, 13.58], [0.0, 0.9, 13.58], [5.11, 3.61, 14.86], [1.28, 2.71, 14.86], [1.28, 1.81, 16.13], [0.0, 0.9, 16.13], [0.0, 10.83, 17.37], [1.28, 2.71, 17.39], [1.28, 1.81, 18.67], [0.0, 0.93, 18.69], [0.01, 10.67, 19.71], [1.3, 2.76, 19.89], [-0.0, 7.03, 7.43], [1.28, 6.38, 7.21], [1.28, 5.41, 8.43], [-0.0, 4.53, 8.45], [0.0, 3.61, 9.77], [1.28, 6.32, 9.76], [1.28, 5.42, 11.03], [0.0, 4.51, 11.03], [-0.0, 7.22, 12.3], [1.28, 6.32, 12.3], [1.28, 5.42, 13.58], [0.0, 4.51, 13.58], [0.0, 3.61, 14.86], [1.28, 6.32, 14.86], [1.28, 5.42, 16.13], [-0.0, 4.51, 16.13], [-0.01, 3.61, 17.37], [1.28, 6.32, 17.41], [1.27, 5.42, 18.71], [-0.01, 4.53, 18.69], [0.0, 3.41, 19.69], [1.24, 6.28, 19.98], [-0.0, 10.64, 7.43], [-3.83, 6.38, 7.21], [1.28, 9.02, 8.43], [-0.0, 8.14, 8.45], [0.0, 7.22, 9.77], [-3.83, 6.32, 9.76], [1.28, 9.03, 11.03], [0.0, 8.12, 11.03], [-0.0, 10.83, 12.3], [-3.83, 6.32, 12.3], [1.28, 9.03, 13.58], [-0.0, 8.12, 13.58], [0.0, 7.22, 14.86], [-3.83, 6.32, 14.86], [1.28, 9.03, 16.13], [-0.0, 8.12, 16.13], [0.0, 7.21, 17.38], [-3.83, 6.32, 17.41], [-3.81, 5.4, 18.71], [0.01, 8.14, 18.73], [-0.0, 6.99, 19.72], [-3.82, 6.42, 19.95], [2.55, 7.03, 7.43], [-1.28, 2.76, 7.21], [3.83, 5.41, 8.43], [2.55, 4.53, 8.45], [2.55, 3.61, 9.77], [-1.28, 2.71, 9.76], [3.83, 5.42, 11.03], [2.55, 4.51, 11.03], [2.55, 7.22, 12.3], [-1.28, 2.71, 12.3], [3.83, 5.42, 13.58], [2.55, 4.51, 13.58], [2.55, 3.61, 14.86], [-1.28, 2.71, 14.86], [3.83, 5.42, 16.13], [2.55, 4.51, 16.13], [2.56, 3.61, 17.37], [-1.28, 2.71, 17.41], [-1.27, 1.83, 18.72], [2.56, 4.55, 18.7], [2.55, 3.43, 19.67], [-1.24, 2.75, 19.97], [1.64, 5.21, 43.17], [3.76, 4.91, 43.19], [-0.91, 3.41, 43.17], [1.21, 3.11, 43.19], [3.77, 4.91, 41.11], [-0.91, 3.41, 41.09], [1.21, 3.11, 41.11], [1.64, 5.21, 41.09], [-0.91, 3.41, 39.04], [1.21, 3.11, 39.03], [1.64, 5.21, 39.04], [3.77, 4.91, 39.03], [1.22, 3.11, 36.98], [1.64, 5.21, 36.98], [3.77, 4.91, 36.98], [-0.91, 3.41, 36.98], [1.64, 5.22, 34.89], [3.77, 4.92, 34.89], [-0.91, 3.41, 34.89], [1.22, 3.11, 34.89], [3.77, 4.92, 32.8], [-0.91, 3.41, 32.8], [1.22, 3.11, 32.8], [1.65, 5.22, 32.8], [-0.9, 3.42, 30.71], [1.22, 3.12, 30.71], [1.65, 5.22, 30.71], [3.78, 4.92, 30.71], [1.23, 3.12, 28.63], [1.65, 5.22, 28.63], [3.78, 4.92, 28.63], [-0.9, 3.42, 28.63], [1.65, 5.22, 26.55], [3.78, 4.92, 26.58], [-0.9, 3.41, 26.55], [1.22, 3.12, 26.57], [3.75, 4.91, 24.46], [-0.96, 3.42, 24.47], [1.24, 3.11, 24.49], [1.68, 5.28, 24.5], [0.79, 1.01, 22.45], [1.2, 3.11, 22.52], [3.38, 2.79, 22.35], [3.73, 4.89, 22.46], [-0.06, 7.62, 43.17], [2.06, 7.32, 43.19], [-2.62, 5.81, 43.17], [-0.49, 5.51, 43.19], [2.06, 7.32, 41.11], [-2.62, 5.81, 41.09], [-0.49, 5.51, 41.11], [-0.06, 7.62, 41.09], [-2.62, 5.82, 39.04], [-0.49, 5.52, 39.03], [-0.06, 7.62, 39.04], [2.06, 7.32, 39.03], [-0.49, 5.52, 36.98], [-0.06, 7.62, 36.98], [2.07, 7.32, 36.98], [-2.61, 5.82, 36.98], [-0.06, 7.62, 34.89], [2.07, 7.32, 34.89], [-2.61, 5.82, 34.89], [-0.48, 5.52, 34.89], [2.07, 7.33, 32.8], [-2.61, 5.82, 32.8], [-0.48, 5.52, 32.8], [-0.06, 7.63, 32.8], [-2.6, 5.82, 30.71], [-0.48, 5.52, 30.71], [-0.05, 7.63, 30.71], [2.08, 7.33, 30.71], [-0.47, 5.52, 28.63], [-0.05, 7.63, 28.63], [2.08, 7.33, 28.63], [-2.6, 5.83, 28.63], [-0.06, 7.63, 26.55], [2.08, 7.33, 26.61], [-2.59, 5.83, 26.55], [-0.47, 5.52, 26.57], [2.09, 7.35, 24.6], [-2.6, 5.79, 24.49], [-0.48, 5.52, 24.46], [0.0, 7.63, 24.5], [-0.83, 3.36, 22.32], [-0.36, 5.62, 22.5], [1.59, 5.11, 22.31], [-2.64, 4.0, 21.56], [3.34, 2.8, 43.17], [0.36, 9.72, 43.19], [0.79, 1.0, 43.17], [-2.19, 7.92, 43.19], [0.36, 9.73, 41.11], [0.79, 1.0, 41.09], [-2.19, 7.92, 41.11], [3.34, 2.81, 41.09], [0.79, 1.0, 39.04], [-2.19, 7.92, 39.03], [3.34, 2.81, 39.04], [0.36, 9.73, 39.03], [-2.19, 7.92, 36.98], [3.34, 2.81, 36.98], [0.36, 9.73, 36.98], [0.79, 1.0, 36.98], [3.35, 2.81, 34.89], [0.37, 9.73, 34.89], [0.79, 1.0, 34.89], [-2.19, 7.92, 34.89], [0.37, 9.73, 32.8], [0.8, 1.01, 32.8], [-2.18, 7.93, 32.8], [3.35, 2.81, 32.8], [0.8, 1.01, 30.71], [-2.18, 7.93, 30.71], [3.35, 2.81, 30.71], [0.37, 9.73, 30.71], [-2.18, 7.93, 28.63], [3.36, 2.82, 28.63], [0.38, 9.74, 28.63], [0.8, 1.01, 28.63], [3.36, 2.81, 26.54], [0.38, 9.73, 26.58], [0.79, 1.0, 26.55], [-2.18, 7.92, 26.57], [0.39, 9.73, 24.48], [0.79, 1.01, 24.52], [-2.21, 7.92, 24.47], [3.34, 2.79, 24.53], [-2.52, 5.92, 22.11], [-2.22, 7.94, 22.42], [-0.17, 7.67, 22.44], [0.36, 9.68, 22.51]], "relaxed_positions_A": [[-2.55, 7.03, 7.43], [-1.28, 6.38, 7.21], [-1.28, 5.41, 8.43], [-2.55, 4.53, 8.45], [2.55, 7.22, 9.77], [-1.28, 6.32, 9.76], [-1.28, 5.42, 11.03], [-2.55, 4.51, 11.03], [-2.55, 7.22, 12.3], [-1.28, 6.32, 12.3], [-1.28, 5.42, 13.58], [-2.55, 4.51, 13.58], [-2.55, 3.61, 14.86], [-1.28, 6.32, 14.86], [-1.28, 5.42, 16.13], [-2.55, 4.51, 16.13], [-2.55, 3.62, 17.45], [-1.27, 6.31, 17.41], [-1.29, 5.38, 18.72], [-2.55, 4.52, 18.74], [2.58, 7.16, 20.1], [-1.31, 6.39, 19.92], [2.55, 3.42, 7.43], [3.83, 2.76, 7.21], [-1.28, 9.02, 8.43], [-2.55, 8.14, 8.45], [-2.55, 7.22, 9.77], [-1.28, 9.93, 9.76], [-1.28, 9.03, 11.03], [-2.55, 8.12, 11.03], [2.55, 3.61, 12.3], [-1.28, 9.93, 12.3], [-1.28, 9.03, 13.58], [-2.55, 8.12, 13.58], [-2.55, 7.22, 14.86], [3.83, 2.71, 14.86], [-1.28, 9.03, 16.13], [-2.55, 8.12, 16.13], [-2.54, 7.21, 17.38], [-1.27, 9.93, 17.4], [-1.27, 9.02, 18.72], [-2.55, 8.16, 18.68], [-2.57, 7.1, 19.71], [3.82, 2.77, 19.96], [-0.0, 3.42, 7.43], [1.28, 2.76, 7.21], [1.28, 1.8, 8.43], [-0.0, 0.92, 8.45], [0.0, 10.83, 9.77], [1.28, 2.71, 9.76], [1.28, 1.81, 11.03], [0.0, 0.9, 11.03], [0.0, 3.61, 12.3], [1.28, 2.71, 12.3], [1.28, 1.81, 13.58], [0.0, 0.9, 13.58], [5.11, 3.61, 14.86], [1.28, 2.71, 14.86], [1.28, 1.81, 16.13], [0.0, 0.9, 16.13], [0.01, 10.82, 17.39], [1.27, 2.7, 17.39], [1.27, 1.8, 18.69], [0.0, 0.91, 18.69], [-0.0, 10.68, 19.75], [1.3, 2.73, 19.89], [-0.0, 7.03, 7.43], [1.28, 6.38, 7.21], [1.28, 5.41, 8.43], [-0.0, 4.53, 8.45], [0.0, 3.61, 9.77], [1.28, 6.32, 9.76], [1.28, 5.42, 11.03], [0.0, 4.51, 11.03], [0.0, 7.22, 12.3], [1.28, 6.32, 12.3], [1.28, 5.42, 13.58], [0.0, 4.51, 13.58], [0.0, 3.61, 14.86], [1.28, 6.32, 14.86], [1.28, 5.42, 16.13], [0.0, 4.51, 16.13], [-0.0, 3.61, 17.39], [1.28, 6.32, 17.41], [1.29, 5.42, 18.73], [0.01, 4.52, 18.71], [0.01, 3.41, 19.74], [1.26, 6.3, 20.0], [-0.0, 10.64, 7.43], [-3.83, 6.38, 7.21], [1.28, 9.02, 8.43], [-0.0, 8.14, 8.45], [0.0, 7.22, 9.77], [-3.83, 6.32, 9.76], [1.28, 9.03, 11.03], [0.0, 8.12, 11.03], [0.0, 10.83, 12.3], [-3.83, 6.32, 12.3], [1.28, 9.03, 13.58], [0.0, 8.12, 13.58], [0.0, 7.22, 14.86], [-3.83, 6.32, 14.86], [1.28, 9.03, 16.13], [0.0, 8.12, 16.13], [0.01, 7.2, 17.39], [-3.82, 6.31, 17.4], [-3.8, 5.4, 18.74], [0.02, 8.14, 18.72], [0.01, 7.02, 19.76], [-3.83, 6.41, 19.95], [2.55, 7.03, 7.43], [-1.28, 2.76, 7.21], [3.83, 5.41, 8.43], [2.55, 4.53, 8.45], [2.55, 3.61, 9.77], [-1.28, 2.71, 9.76], [3.83, 5.42, 11.03], [2.55, 4.51, 11.03], [2.55, 7.22, 12.3], [-1.28, 2.71, 12.3], [3.83, 5.42, 13.58], [2.55, 4.51, 13.58], [2.55, 3.61, 14.86], [-1.28, 2.71, 14.86], [3.83, 5.42, 16.13], [2.55, 4.51, 16.13], [2.55, 3.6, 17.38], [-1.28, 2.71, 17.4], [-1.27, 1.81, 18.73], [2.56, 4.53, 18.7], [2.55, 3.45, 19.74], [-1.23, 2.72, 19.95], [1.46, 5.33, 43.1], [3.59, 5.03, 43.12], [-1.09, 3.52, 43.1], [1.03, 3.22, 43.12], [3.59, 5.03, 41.04], [-1.09, 3.52, 41.02], [1.03, 3.22, 41.04], [1.46, 5.33, 41.02], [-1.09, 3.52, 38.97], [1.04, 3.22, 38.96], [1.46, 5.33, 38.97], [3.59, 5.03, 38.96], [1.04, 3.22, 36.91], [1.46, 5.33, 36.91], [3.59, 5.03, 36.91], [-1.09, 3.52, 36.91], [1.46, 5.33, 34.82], [3.59, 5.03, 34.82], [-1.09, 3.53, 34.82], [1.04, 3.23, 34.82], [3.6, 5.03, 32.73], [-1.08, 3.53, 32.73], [1.04, 3.23, 32.73], [1.47, 5.33, 32.73], [-1.08, 3.53, 30.64], [1.05, 3.23, 30.64], [1.47, 5.34, 30.64], [3.6, 5.04, 30.64], [1.05, 3.23, 28.56], [1.47, 5.34, 28.56], [3.6, 5.04, 28.56], [-1.08, 3.53, 28.56], [1.47, 5.37, 26.5], [3.61, 5.04, 26.48], [-1.08, 3.54, 26.45], [1.01, 3.24, 26.49], [3.51, 5.0, 24.4], [-1.12, 3.59, 24.28], [1.03, 3.3, 24.44], [1.52, 5.45, 24.49], [0.65, 0.95, 22.43], [1.04, 3.31, 22.45], [3.06, 2.87, 22.19], [3.37, 4.94, 22.4], [-0.24, 7.73, 43.1], [1.88, 7.43, 43.12], [-2.8, 5.93, 43.1], [-0.67, 5.63, 43.12], [1.88, 7.43, 41.04], [-2.8, 5.93, 41.02], [-0.67, 5.63, 41.04], [-0.24, 7.74, 41.02], [-2.79, 5.93, 38.97], [-0.67, 5.63, 38.96], [-0.24, 7.74, 38.97], [1.89, 7.44, 38.96], [-0.67, 5.63, 36.91], [-0.24, 7.74, 36.91], [1.89, 7.44, 36.91], [-2.79, 5.93, 36.91], [-0.24, 7.74, 34.82], [1.89, 7.44, 34.82], [-2.79, 5.93, 34.82], [-0.66, 5.63, 34.82], [1.89, 7.44, 32.73], [-2.79, 5.94, 32.73], [-0.66, 5.64, 32.73], [-0.23, 7.74, 32.73], [-2.78, 5.94, 30.64], [-0.66, 5.64, 30.64], [-0.23, 7.74, 30.64], [1.9, 7.44, 30.64], [-0.65, 5.64, 28.56], [-0.23, 7.75, 28.56], [1.9, 7.45, 28.56], [-2.78, 5.94, 28.56], [-0.21, 7.76, 26.51], [1.93, 7.48, 26.52], [-2.77, 5.95, 26.46], [-0.66, 5.64, 26.47], [1.99, 7.49, 24.41], [-2.74, 5.95, 24.34], [-0.61, 5.69, 24.39], [-0.07, 7.82, 24.5], [-0.95, 3.12, 22.2], [-0.28, 6.07, 22.46], [1.42, 5.25, 21.99], [-2.47, 4.16, 21.42], [3.16, 2.92, 43.1], [0.18, 9.84, 43.12], [0.61, 1.11, 43.1], [-2.37, 8.04, 43.12], [0.18, 9.84, 41.04], [0.61, 1.12, 41.02], [-2.37, 8.04, 41.04], [3.16, 2.92, 41.02], [0.61, 1.12, 38.97], [-2.37, 8.04, 38.96], [3.16, 2.92, 38.97], [0.18, 9.84, 38.96], [-2.37, 8.04, 36.91], [3.16, 2.92, 36.91], [0.19, 9.84, 36.91], [0.61, 1.12, 36.91], [3.17, 2.93, 34.82], [0.19, 9.85, 34.82], [0.61, 1.12, 34.82], [-2.36, 8.04, 34.82], [0.19, 9.85, 32.73], [0.62, 1.12, 32.73], [-2.36, 8.04, 32.73], [3.17, 2.93, 32.73], [0.62, 1.12, 30.64], [-2.36, 8.04, 30.64], [3.17, 2.93, 30.64], [0.19, 9.85, 30.64], [-2.36, 8.05, 28.56], [3.18, 2.93, 28.56], [0.2, 9.85, 28.56], [0.62, 1.13, 28.56], [3.17, 2.94, 26.47], [0.23, 9.88, 26.49], [0.62, 1.15, 26.49], [-2.35, 8.05, 26.48], [0.22, 9.92, 24.44], [0.54, 1.17, 24.42], [-2.39, 8.02, 24.41], [3.1, 2.85, 24.44], [-2.15, 6.02, 21.84], [-2.43, 8.01, 22.32], [-0.31, 8.0, 22.56], [-0.05, 9.91, 22.49]], "largest_force_eV_per_A": 0.322}, "notes_on_the_results": {"warnings": ["CoO's d shells can be filled in several ways of nearly equal energy, and no lower one was sought, in the bulk or in a slab. Its gap and the work are less sure for that.", "The crystals have begun to react or mix, and the values include that. These atoms have lost at least half of their shortest bonds to their own crystal, and are bonded to the other: 1 O of CoO (from Co to B).", "Relaxation hadn't settled in the joined cell (0.32 eV/Å)."]}, "run_times": ["structure search with the learned potential PET-MAD and D3 (264 atoms): 1,299 s on 16 vCPUs (AMD EPYC).", "r²SCAN+rVV10 potentials and edges of a bulk crystal in our DFT code, 2 runs (2 to 4 atoms): 5 to 25 s each on 16 vCPUs (AMD EPYC).", "HSE06 band edges of a bulk crystal in our DFT code, 2 runs (2 to 4 atoms): 6 to 16 s each on 16 vCPUs (AMD EPYC, Intel Xeon).", "r²SCAN+rVV10 relaxation of a slab in our DFT code, 3 runs (264 atoms): 3,784 to 4,026 s each on 60 vCPUs (Intel Xeon).", "r²SCAN+rVV10 single point of a slab in our DFT code, 2 runs (132 to 264 atoms): 490 to 1,210 s each on 60 vCPUs (Intel Xeon).", "r²SCAN+rVV10 relaxation of a slab in our DFT code, 2 runs (132 atoms): 234 to 647 s each on 16 vCPUs (AMD EPYC).", "r²SCAN+rVV10 single point of a slab in our DFT code (132 atoms): 53 s on 16 vCPUs (AMD EPYC)."]}